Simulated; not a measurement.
{"formula": "Fr2KScCl6", "space_group": "Fm-3m", "property": "orbital make-up of the electronic states", "method": {"name": "r²SCAN+rVV10, with Löwdin's projections of the states", "program": "our DFT code", "known_error": "In our tests on 61 crystals, our DFT code and VASP agreed within 0.05 eV on a centre and 1 point on a share nine times in ten, but another choice of orbitals often changes a share by 10 to 60% of itself, and typically moves a centre by 0.1 eV, or by 0.3 for an early metal's d and 0.7 for a metal's p."}, "notes": ["Our DFT code projects the states on free atoms' orbitals, made orthogonal by Löwdin's method, and our own script averages over energy, so counts and shares are approximate.", "A shell's centre is the mean energy of the middle 80% of its filled states, over all its element's atoms, and its marks are the means around their 10% and 90% points. Its count includes its share of the bonds, so a formally empty shell has one too.", "Energies are from the valence-band top, and states are counted down to −17 eV. A shell may have gaps between its marks, so its centre is a mean and needn't be a level. Weight in a distant band can pull a mark far out, and the centre too.", "The shares of the highest filled and the lowest empty state are means over any states that are degenerate with them. Those within 0.3 eV can differ, since a flatter band nearby can outweigh that state.", "The rest of the states lies in shells that aren't named, such as most elements' outer s, or in no orbital, as between the atoms. Most metals' empty p shells aren't projected on, so their neighbours' counts and shares take in part of that weight.", "The d shell of Sc is wide enough to take in part of the neighbours' states, so its weight in the filled states can be too high.", "The values leave out spin–orbit coupling.", "The remaining notes are on the crystal's structure and ground state.", "Nearly all the compounds of Fr from which the hull is built are copies of like elements' compounds, so a missing competing phase is likelier than usual.", "The gap of a halide in r²SCAN+rVV10 is typically 25 to 35% too narrow, by our tests."], "structure": {"cell": {"a": 10.854}, "sites": [["Fr", "8c", 0.25, 0.25, 0.25], ["K", "4a", 0, 0, 0], ["Sc", "4b", 0.5, 0.5, 0.5], ["Cl", "24e", 0.2714, 0, 0]], "relaxed_in": "r²SCAN+rVV10", "starting_structure": "a guess, made by putting other elements into another crystal's structure, with its cell estimated from like compounds, by learned potentials and a fit to DFT's volumes"}, "values": {"filled_shells": {"K 3p": {"electrons_per_atom": 6.0, "centre_eV": -10.93, "lower_mark_eV": -11.1, "upper_mark_eV": -10.9}, "Sc 3d": {"electrons_per_atom": 1.5, "centre_eV": null, "lower_mark_eV": null, "upper_mark_eV": -1.4}, "Cl 3p": {"electrons_per_atom": 5.6, "centre_eV": -1.02, "lower_mark_eV": -2.0, "upper_mark_eV": -0.2}}, "shares_within_0.3_eV_of_the_valence_band_top_percent": {"Cl 3p": 99, "the rest": 1}, "shares_within_0.3_eV_of_the_conduction_band_bottom_percent": {"Sc 3d": 86, "Cl 3p": 9, "the rest": 5}, "shares_of_the_highest_filled_state_percent": {"Cl 3p": 100}, "shares_of_the_lowest_empty_state_percent": {"Sc 3d": 85, "Cl 3p": 5, "the rest": 10}}, "ground_state": {"method": "r²SCAN+rVV10", "program": "our DFT code", "energy_above_hull_meV_per_atom": 0, "magnetic_order": "none"}, "notes_on_the_results": {"notes": ["Part of Sc 3d lies far down, among the s bands, which pull its lower mark down to −10.7 eV, and can pull its centre too, which comes out at −2.25 eV, so neither is given as a value.", "The highest energy at which K 3p holds most of the states is −10.90 eV, and the next band begins 5.90 eV above that."]}, "run_times": {"this_property": ["Our DFT code, r²SCAN+rVV10 single point with density of states (10 atoms, 4×4×4 k-mesh, 9×9×9 k-mesh for the density of states): 12 s on 16 vCPUs (Intel Xeon)."]}}